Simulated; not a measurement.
{"film": "amorphous In–Ga–Zn oxide (In:Ga:Zn = 2:1:1)", "defect": "one added F", "series": "Added F atoms in amorphous In–Ga–Zn oxide (In:Ga:Zn = 2:1:1), from site to site", "method": "Plane-wave PAW DFT in our DFT code, at the one k-point (¼, ¼, ¼) and at the film's own fixed lattice. r²SCAN found the structures, with the middle of a smooth cutoff at 330 eV in the searches and then at 540 eV. HSE06, DD-PBE0 and HISS are single points at those structures, at 510 eV. DD-PBE0 has 1/ε∞ = 0.267 of exact exchange, by the film's calculated ε∞, and HISS is a double range-separated hybrid. An even number of electrons was relaxed without spin, and then tested for a lower magnetic state in r²SCAN, but not in the hybrids. \"HSE06, relaxed\" is no single point, but has each structure converged again in HSE06. At each charge DFT relaxed starting structures about the site. Where a first round of those gave a form of the wanted sort, with an even number of electrons, a learned potential proposed more. The lowest form of that sort was taken, which needn't be the lowest in the cell. Where hops were searched, it then settled, step by step, into any lower minimum that it reaches with its charge kept, either over less than 0.2 eV or, if that minimum is no hop away, by a way no higher than its lowest hop. The film wasn't annealed about it. Only the ion F⁻ was searched, between the film's atoms or in the place of an O that it pushes out. The first starts lay within about 3.5 Å of the chosen O, and were followed wherever they relaxed to. A hop moves the defect by over 1.5 Å, or changes which anions are bonded to each other. It keeps its charge all the way, and in r²SCAN has a barrier back of at least 0.15 eV. Ways on which the charge leaves for a band weren't aimed at, and don't count. A move of under 2.5 Å counts only if the ion both loses a metal and gains one. Changing places with an O was hardly searched. A hop may only cross the void that it's in, and leaving that can take several times as much, so the lowest doesn't show how mobile it is. A hop's barrier is r²SCAN's highest saddle over the start, with no zero-point energy or correction for images. Where it has several, those within 0.1 eV of that one were tested too, and some lower ones, as where its prefactor is large. Its rate adds the waiting time over any of them that lengthens the wait by a quarter or more in some method. An untested one may still be the slowest. A rate is along that one way, and counts no time in any minimum but the start. A hop's end may fall further. A single hop may be undone, so these aren't the activation energies of diffusion. Climbing-image nudged elastic bands (NEBs) ran towards the likeliest neighbouring minima. A saddle was sought at each hump, and any that converged was relaxed down both sides, until saddles, or NEBs with no hump, joined the two ends, or a few rounds had run. The lowest hops found are given, with each sort of end in turn. Rates are from harmonic transition-state theory with quantum modes and no thermal expansion, times Skodje and Truhlar's tunnelling factor for a parabolic barrier. A prefactor is one saddle's rate divided by exp(−barrier/kT), so it includes the zero-point energy, which the barrier leaves out. Every method's rate has r²SCAN's prefactor, in which any other mode within 15 cm⁻¹ of zero counts as 15. The modes are the whole cell's, at the lower cutoff. Structures and charges are r²SCAN's. A way that was still unjoined after a few rounds of NEBs was dropped, unless those put it under every joined hop, in which case more were run. In, Ga and Zn count as bonded to O, F or N within 2.65, 2.35 and 2.5 Å, and to Cl within 0.35 more. Two anions are bonded within 2.1 Å, or 2.3 with Cl. A metal's count of O leaves out an added O₂. Its bond to O is broken or made if it passes that length by 0.15 Å on both sides.", "film's_making": "The film is modelled by 8 cubic, periodic and stoichiometric cells of 171 atoms, with no surface and no hydrogen of their own. A learned potential cooled each from a melt, at 10 K/ps from 1,900 to 700 K, at no pressure. r²SCAN relaxed the cells to zero pressure, though a cube keeps a shear stress of about 1 GPa, and aged them: it put a vacancy (neutral, and +2) or a proton at each O, or a hydride beside each metal atom, relaxed, undid that and relaxed again, and kept any form that was over 0.04 eV lower with no O–O or metal–metal bond. A wider search can still find lower ones. A sputtered or ALD film isn't made so, and its structure may differ.", "known_errors": "At 14 sites of seven such defects in two compositions, r²SCAN's search was repeated with about twice the starts and paths. Two, of F and Cl in an O's place, found lower starts and hadn't ended. Of the others' 14 lowest barriers, eight stayed within 0.05 eV, and six fell, by 3 to 23%, so a lower hop is often missed. Converged again in cells four times as large, in r²SCAN at the lower cutoff, 13 barriers moved by 0.06 eV (root mean square; 4% of their mean), and one of them by about 20%. Another, which moves 26 atoms, didn't converge there. At the same structures, 94 r²SCAN barriers, none of them O₂'s, differed in VASP by 0.05 eV (root mean square; 4% of their mean), and the oxide ion's by 9%. Against the RPA at the same structures, 131 barriers of F, Cl, N₂ and the oxide ion differed by 8% in r²SCAN, 4% in HSE06, 5% in DD-PBE0 and 14% in HISS (root mean squares, over their mean of 1.3 eV). These defects' prefactors weren't tested, and nor was the harmonic approximation.", "lab_check": "We know of no measured barrier or rate that is surely this defect's, so these values are unchecked.", "cell": {"atoms": "In36 Ga18 Zn18 O99", "side_Å": 13.19, "film's_density_g/cm³": 6.1}, "site": "cell 5, site 77, an O that was chosen at random, apart from its cell's others", "charges": [{"charge": "−1", "start": {"it_is": "a fluoride ion", "its_anions": [{"atom": "F", "its_metals_(and_how_many_O_each_has)": "In at 2.14 Å (5 O), Zn at 2.26 Å (4 O), Ga at 2.30 Å (4 O)", "Bader_charge_e": -0.81}]}, "search": "42 relaxations at neighbouring places, 43 NEBs and 59 saddles, some of which may be the same", "hops": [{"hop": "F moves to another place", "its_move_Å": 2.92, "its_metals": {"kept": "Zn", "lost": "InGa", "gained": "InZn"}, "saddles_on_the_way": 1, "film's_change": {"furthest_move": "F by 2.92 Å", "move_over_0.5_Å": "1 F and 1 O", "bonds_made": "3 In–O"}, "saddle": {"its_unstable_mode_moves_most": "F", "its_anions": [{"atom": "F", "its_metals_(and_how_many_O_each_has)": "Zn at 1.97 Å (4 O), In at 2.23 Å (5 O)", "Bader_charge_e": -0.8}], "atoms_within_3.5_Å_of_the_moving_F_xyz": "F 0.00 0.00 0.00; Zn 1.27 -1.26 -0.82; In 0.74 2.02 -0.59; O 1.26 0.56 -2.10; O -0.19 2.22 1.24; O -0.13 -2.60 0.13; In -2.08 1.41 0.92; O -2.37 -0.59 1.36; O -1.57 2.05 -1.11; Ga -1.90 -2.15 0.52; Zn 0.77 1.47 2.78; In -1.43 0.76 -2.81", "imaginary_wavenumber_cm⁻¹": 81}, "end": {"it_is": "a fluoride ion", "its_anions": [{"atom": "F", "its_metals_(and_how_many_O_each_has)": "Zn at 1.95 Å (4 O), In at 2.17 Å (5 O), Zn at 2.46 Å (4 O)", "Bader_charge_e": -0.78}]}, "end_over_the_start_eV": {"r²SCAN": 0.68, "HSE06": 0.74, "DD-PBE0": 0.75, "HISS": 0.79, "HSE06, relaxed": 0.75}, "barrier_eV": {"r²SCAN": 0.94, "HSE06": 1.02, "DD-PBE0": 1.02, "HISS": 1.09, "HSE06, relaxed": 0.99}, "barrier's_range_across_methods": {"eV": 0.15, "percent_of_their_mean": 14}, "zero-point_change_eV": -0.03, "rates": {"100 °C": {"prefactor_THz": 79.0, "log10_of_the_rate_per_second": {"r²SCAN": 1.1, "HSE06": 0.2, "DD-PBE0": 0.1, "HISS": -0.8, "HSE06, relaxed": 0.6}, "range_in_decades": 2.0}, "250 °C": {"prefactor_THz": 76.0, "log10_of_the_rate_per_second": {"r²SCAN": 4.8, "HSE06": 4.1, "DD-PBE0": 4.0, "HISS": 3.4, "HSE06, relaxed": 4.4}, "range_in_decades": 1.4}, "400 °C": {"prefactor_THz": 75.0, "log10_of_the_rate_per_second": {"r²SCAN": 6.8, "HSE06": 6.3, "DD-PBE0": 6.2, "HISS": 5.7, "HSE06, relaxed": 6.5}, "range_in_decades": 1.1}}}, {"hop": "F moves to another place", "its_move_Å": 3.82, "its_metals": {"kept": "none", "lost": "InGaZn", "gained": "In2"}, "saddles_on_the_way": 3, "film's_change": {"furthest_move": "F by 3.82 Å", "move_over_0.5_Å": "1 F, 7 O, 3 In and 1 Zn", "bonds_broken": "5 In–O and 2 Zn–O", "bonds_made": "3 In–O and 2 Zn–O"}, "saddle": {"its_unstable_mode_moves_most": "F", "its_anions": [{"atom": "F", "its_metals_(and_how_many_O_each_has)": "In at 2.10 Å (5 O)", "Bader_charge_e": -0.81}], "atoms_within_3.5_Å_of_the_moving_F_xyz": "F 0.00 0.00 0.00; In 1.01 1.21 1.39; O 0.96 -0.71 2.28; O 0.31 -0.20 -2.56; Ga 1.28 -2.06 1.13; O 1.72 2.09 -0.49; O 0.07 -2.83 -0.05; In 0.67 -2.16 -1.98; O -3.03 0.25 0.42; In 2.18 0.67 -2.06; In -1.47 0.95 -2.58; O -0.83 2.44 1.78; In -2.79 -1.65 -0.35; O 2.83 -1.92 0.09", "imaginary_wavenumber_cm⁻¹": 80}, "end": {"it_is": "a fluoride ion", "its_anions": [{"atom": "F", "its_metals_(and_how_many_O_each_has)": "In at 2.14 Å (4 O), In at 2.21 Å (5 O)", "Bader_charge_e": -0.8}]}, "end_over_the_start_eV": {"r²SCAN": 0.6, "HSE06": 0.49, "DD-PBE0": 0.48, "HISS": 0.34, "HSE06, relaxed": 0.49}, "barrier_eV": {"r²SCAN": 1.04, "HSE06": 0.97, "DD-PBE0": 0.97, "HISS": 0.89, "HSE06, relaxed": 0.99}, "barrier's_range_across_methods": {"eV": 0.16, "percent_of_their_mean": 16}, "zero-point_change_eV": 0.02, "rates": {"100 °C": {"prefactor_THz": 2.6, "log10_of_the_rate_per_second": {"r²SCAN": -1.7, "HSE06": -0.7, "DD-PBE0": -0.7, "HISS": 0.4, "HSE06, relaxed": -0.9}, "range_in_decades": 2.1}, "250 °C": {"prefactor_THz": 2.9, "log10_of_the_rate_per_second": {"r²SCAN": 2.4, "HSE06": 3.1, "DD-PBE0": 3.1, "HISS": 3.9, "HSE06, relaxed": 3.0}, "range_in_decades": 1.5}, "400 °C": {"prefactor_THz": 3.1, "log10_of_the_rate_per_second": {"r²SCAN": 4.7, "HSE06": 5.2, "DD-PBE0": 5.2, "HISS": 5.8, "HSE06, relaxed": 5.1}, "range_in_decades": 1.2}}}], "barriers_of_the_other_hops_that_were_found,_in_r²SCAN_at_the_lower_cutoff_eV": [1.04, 1.23, 1.8], "notes": ["While its hops were searched, it settled 0.07 eV under the first search's lowest form, in r²SCAN, and they start from there.", "r²SCAN's search also met a minimum 0.15 eV under the start, with the defect 5.9 Å away and 10 of the atoms moved by over 0.5 Å."]}], "note_on_the_runs": "A run of rough relaxations has up to four, with the time of all and the steps of the longest.", "run_times": ["rough r²SCAN relaxations of a search, in our DFT code, 12 runs (172 atoms): 140 to 2,126 s each on 4 vCPUs (AMD EPYC, Intel Xeon).", "rough r²SCAN bands, with their saddles and descents, in our DFT code, 43 runs (172 atoms): 574 to 5,756 s each on 4 vCPUs (AMD EPYC, Intel Xeon).", "r²SCAN saddle search and single point, in our DFT code, 2 runs (172 atoms): 330 to 707 s each on 8 vCPUs (Intel Xeon).", "single points in HSE06, DD-PBE0, HISS, with the search for lower states, in our DFT code, 4 runs (172 atoms): 41 to 85 s each on one H100.", "HSE06 saddle search and single point, in our DFT code, 2 runs (172 atoms): 32 to 43 s each on one H100.", "r²SCAN relaxation and single point, in our DFT code, 2 runs (172 atoms): 559 to 568 s each on 8 vCPUs (Intel Xeon).", "HSE06 relaxation and single point, in our DFT code, 2 runs (172 atoms): 24 to 25 s each on one H100.", "the whole cell's rough r²SCAN force constants, by finite differences, in our DFT code, 3 runs (172 atoms): 234 to 250 s each on one H100."]}